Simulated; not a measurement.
{"film": "amorphous In–Ga–Zn oxide (In:Ga:Zn = 3:2:1)", "defect": "two H in an oxygen vacancy", "series": "Pairs of H in oxygen vacancies in amorphous In–Ga–Zn oxide (In:Ga:Zn = 3:2:1), from site to site", "method": "Plane-wave PAW DFT in our DFT code, at the one k-point (¼, ¼, ¼) and at the film's own fixed lattice. r²SCAN found the structures, with the middle of a smooth cutoff at 330 eV in the searches and then at 540 eV. HSE06, DD-PBE0 and HISS are single points at those structures, at 510 eV. DD-PBE0 has 1/ε∞ = 0.267 of exact exchange, by the film's calculated ε∞, and HISS is a double range-separated hybrid. An even number of electrons was relaxed without spin, and then tested for a lower magnetic state in r²SCAN, but in the hybrids only at saddles with a narrow gap. \"HSE06, relaxed\" is no single point, but has each structure converged again in HSE06. At each charge DFT relaxed starting structures about the site, and for a full shell that stayed there a learned potential proposed more. The lowest form at the site was taken, which needn't be the lowest in the cell. Where hops were searched, it then settled, step by step, into any lower minimum that it reaches with its electrons kept, either over less than 0.2 eV or, if that minimum is no hop away, by a way no higher than its lowest hop. Values are for the settled form unless they say otherwise. At charge 0 only forms with both H on metals were searched, and others may lie lower. At +2, which was searched less widely, the pair is H₂, or one H on metal with a hydroxyl near it. A hop moves an O or H by over 1.5 Å to another site, or changes what an H is bonded to. It keeps any trapped electrons at every minimum and saddle on its way, and in r²SCAN has a barrier back of at least 0.15 eV. Its barrier is r²SCAN's highest saddle over the start, with no zero-point energy or correction for images. Where it has several, those within 0.1 eV of that one were tested too, and some lower ones, as where its prefactor is large. Its rate adds the waiting time over any of them that lengthens the wait by a quarter or more in some method. An untested one may still be the slowest. A rate is along that one way, and counts no time in any minimum but the start. A hop's end may fall further. A single hop may be undone, so these aren't the activation energies of diffusion. Climbing-image nudged elastic bands (NEBs) ran towards the likeliest neighbouring minima. A saddle was sought at each hump, and any that converged was relaxed down both sides, until saddles, or NEBs with no hump, joined the two ends, or a few rounds had run. The lowest hops found are given, with each sort of end in turn. Rates are from harmonic transition-state theory with quantum modes and no thermal expansion, times Skodje and Truhlar's tunnelling factor for a parabolic barrier. A prefactor is one saddle's rate divided by exp(−barrier/kT), so it includes the zero-point energy, which the barrier leaves out. Every method's rate has r²SCAN's prefactor, in which any other mode within 15 cm⁻¹ of zero counts as 15. The modes are the whole cell's, at the lower cutoff. Structures and charges are r²SCAN's. In, Ga and Zn count as bonded to O within 2.65, 2.35 and 2.5 Å, and to H within 2.45, 2.2 and 2.25. A bond to O is broken or made if it passes that by 0.15 Å on both sides. Coordinates are in Å from the O, the vacant site, the H or the middle of two H.", "film's_making": "The film is modelled by 8 cubic, periodic and stoichiometric cells of 174 atoms, with no surface and no hydrogen of their own. A learned potential cooled each from a melt, at 10 K/ps from 1,900 to 700 K, at no pressure. r²SCAN relaxed the cells to zero pressure, though a cube keeps a shear stress of about 1 GPa, and aged them: it put a vacancy (neutral, and +2) or a proton at each O, or a hydride beside each metal atom, relaxed, undid that and relaxed again, and kept any form that was over 0.04 eV lower with no O–O or metal–metal bond. A wider search can still find lower ones. A sputtered or ALD film isn't made so, and its structure may differ.", "known_errors": "At 34 sites r²SCAN's search was repeated with twice the effort and another seed. Of their 50 lowest barriers, 37 stayed within 0.05 eV. The rest moved by a median of 24%, and three several-fold, mostly as the defect began in another form. At the full cutoff and with opposite finite differences, 12 hops' r²SCAN prefactors moved by 0.08 of a decade (root mean square; 20%), but the harmonic approximation itself wasn't tested. Converged again in cells eight times as large, in r²SCAN at the lower cutoff, 61 barriers moved by 0.10 eV (root mean square; 12% of their mean), and most where the defect rearranges the film widely. Nine more had saddles whose filled level lay over r²SCAN's conduction edge or within 0.3 eV of it, and at least four of those ionised. Even with their electrons kept at the defect, the nine fell by 25% on average (17% in HSE06 at those structures), and two by over 75%. At the same structures, 31 r²SCAN barriers differed in VASP by 0.05 eV (root mean square; 6%). Against the RPA at the same structures, 36 barriers of defects with H were on average 12% lower in r²SCAN, and 7 to 8% in HSE06 and DD-PBE0, while HISS's scattered by 12%. For 24 of bare vacancies, the root mean square difference was 5% in HSE06 and DD-PBE0, 10% in r²SCAN and 14% in HISS.", "lab_check": "We found no measured barrier or rate that is known to be this defect's, so these values are unchecked. Models of films' anneals and transistors' drift that were built on like calculations have missed their tests against measurements.", "cell": {"atoms": "In36 Ga24 Zn12 O102", "side_Å": 12.98, "film's_density_g/cm³": 6.15}, "site": "cell 5, site 73 (In2Ga), an O that was chosen at random, apart from its cell's others", "charges": [{"charge": "0", "start": {"vacant_O_site_in_the_perfect_film": {"its_metals_(and_how_many_O_each_has)": "Ga at 1.84 Å (4 O), In at 2.08 Å (6 O), In at 2.11 Å (6 O)", "Bader_charge_e": -1.32, "electron's_potential_energy_over_the_mean_at_O_eV": 0.19}, "hydrogen_is": "two H on metals", "hydrogen": [{"nearest_O_Å": 2.502, "its_metals": "In at 1.91 Å (5 O), In at 2.01 Å (5 O), In at 2.43 Å (6 O)", "other_H_Å": 2.167, "Bader_charge_e": -0.48}, {"nearest_O_Å": 2.622, "its_metals": "Ga at 1.58 Å (3 O), In at 2.22 Å (5 O)", "other_H_Å": 2.167, "Bader_charge_e": -0.49}]}, "search": "31 relaxations at neighbouring places, 18 NEBs and 17 saddles", "ionising": "It can give electrons to the conduction band, as it becomes one H on metal and a hydroxyl. In r²SCAN the lowest such way found has its top 0.80 eV over the start. That is only an upper bound, and has no rate, since the band lies well over its true edge at this k-point. That way is lower than any hop that was found at this charge, so in r²SCAN it would probably ionise first.", "hops": [{"hop": "H moves among the metals", "saddles_on_the_way": 1, "H_moves_Å": [3.84, 0.4], "film's_change": {"furthest_move": "O by 0.40 Å", "bonds_made": "1 In–O"}, "saddle": {"its_unstable_mode_moves_most": "H", "hydrogen": [{"nearest_O_Å": 2.117, "its_metals": "In at 1.70 Å (4 O), In at 2.38 Å (6 O)", "other_H_Å": 3.013, "Bader_charge_e": -0.32}, {"nearest_O_Å": 2.651, "its_metals": "Ga at 1.67 Å (3 O), In at 2.05 Å (5 O)", "other_H_Å": 3.013, "Bader_charge_e": -0.48}], "atoms_within_3.5_Å_of_the_moving_H_xyz": "H 0.00 0.00 0.00; In -1.46 -0.78 -0.39; O 1.88 -0.97 -0.09; O 0.10 2.29 0.02; In 1.88 1.37 -0.49; In -0.75 1.70 1.86; O -2.41 0.74 0.89; O -0.64 -2.76 -0.40; Ga 1.15 -2.53 -0.68; H -0.30 -0.53 -2.95; O 2.42 1.14 1.71; O 0.22 0.09 3.20; In 2.53 -0.92 1.92; O -2.78 -0.57 -1.95", "imaginary_wavenumber_cm⁻¹": 282}, "end": {"hydrogen_is": "two H on metals", "hydrogen": [{"nearest_O_Å": 2.269, "its_metals": "In at 1.87 Å (5 O), In at 2.01 Å (6 O)", "other_H_Å": 4.387, "Bader_charge_e": -0.46}, {"nearest_O_Å": 2.55, "its_metals": "Ga at 1.67 Å (3 O), In at 2.06 Å (5 O)", "other_H_Å": 4.387, "Bader_charge_e": -0.48}]}, "end_over_the_start_eV": {"r²SCAN": 0.46, "HSE06": 0.4, "DD-PBE0": 0.39, "HISS": 0.37, "HSE06, relaxed": 0.41}, "barrier_eV": {"r²SCAN": 0.96, "HSE06": 0.89, "DD-PBE0": 0.88, "HISS": 0.86, "HSE06, relaxed": 0.89}, "barrier's_range_across_methods": {"eV": 0.1, "percent_of_their_mean": 11}, "zero-point_change_eV": 0.02, "rates": {"100 °C": {"prefactor_THz": 0.52, "log10_of_the_rate_per_second": {"r²SCAN": -1.3, "HSE06": -0.3, "DD-PBE0": -0.2, "HISS": 0.0, "HSE06, relaxed": -0.3}, "range_in_decades": 1.3, "H's_rate_over_D's": 1.4}, "250 °C": {"prefactor_THz": 0.57, "log10_of_the_rate_per_second": {"r²SCAN": 2.5, "HSE06": 3.2, "DD-PBE0": 3.2, "HISS": 3.4, "HSE06, relaxed": 3.2}, "range_in_decades": 1.0, "H's_rate_over_D's": 1.4}, "400 °C": {"prefactor_THz": 0.6, "log10_of_the_rate_per_second": {"r²SCAN": 4.6, "HSE06": 5.1, "DD-PBE0": 5.2, "HISS": 5.3, "HSE06, relaxed": 5.1}, "range_in_decades": 0.7, "H's_rate_over_D's": 1.3}}}, {"hop": "from two H on metals to H₂", "saddles_on_the_way": 1, "H_moves_Å": [1.01, 2.28], "film's_change": {"furthest_move": "In by 0.76 Å", "move_over_0.5_Å": "1 In and 2 O", "bonds_broken": "1 In–O, 1 Ga–O and 2 Zn–O", "bonds_made": "1 In–O and 1 Ga–O"}, "saddle": {"its_unstable_mode_moves_most": "H", "hydrogen": [{"nearest_O_Å": 2.481, "its_metals": "In at 1.85 Å (5 O)", "other_H_Å": 1.002, "Bader_charge_e": -0.29}, {"nearest_O_Å": 2.668, "its_metals": "Ga at 1.94 Å (3 O), In at 2.14 Å (5 O), In at 2.44 Å (5 O)", "other_H_Å": 1.002, "Bader_charge_e": -0.1}], "atoms_within_3.5_Å_of_the_moving_H_xyz": "H 0.00 0.00 0.00; H -0.19 0.45 0.88; Ga 0.83 -1.21 -1.27; In 0.24 1.31 -1.68; In -1.13 -0.58 2.09; O -2.57 -0.46 0.55; O 1.84 1.96 -0.30; O 1.74 -2.26 -0.08; O 1.31 -0.61 2.55; O 1.98 -0.10 -2.33; Ga 1.29 -2.33 1.76; O -1.65 2.26 -1.56; In 2.08 1.58 1.91; O -0.17 -2.19 -2.48; O -0.52 -2.60 1.99; In -3.00 1.56 -0.23; O 0.29 2.41 2.47", "imaginary_wavenumber_cm⁻¹": 674}, "end": {"hydrogen_is": "H₂", "hydrogen": [{"nearest_O_Å": 1.664, "other_H_Å": 0.785, "Bader_charge_e": 0.18}, {"nearest_O_Å": 2.391, "its_metals": "In at 2.31 Å (5 O), In at 2.37 Å (5 O)", "other_H_Å": 0.785, "Bader_charge_e": -0.25}], "trapped_electrons": {"of_the_highest_filled_level": "Ga with 3 O has 24% (and gains 0.71 e), In with 5 O has 13% (and gains 0.43 e)", "closest_of_those_metals": "Ga–In at 2.52 Å, against 2.87 in the perfect film"}}, "end_over_the_start_eV": {"r²SCAN": 0.47, "HSE06": 0.48, "DD-PBE0": 0.5, "HISS": 0.54, "HSE06, relaxed": 0.46}, "barrier_eV": {"r²SCAN": 1.23, "HSE06": 1.24, "DD-PBE0": 1.26, "HISS": 1.3, "HSE06, relaxed": 1.25}, "barrier's_range_across_methods": {"eV": 0.07, "percent_of_their_mean": 5}, "zero-point_change_eV": -0.02, "rates": {"100 °C": {"prefactor_THz": 4.9, "log10_of_the_rate_per_second": {"HSE06": -4.0, "DD-PBE0": -4.3, "HISS": -4.8, "HSE06, relaxed": -4.2}, "range_in_decades": 0.8, "H's_rate_over_D's": 2.0}, "250 °C": {"prefactor_THz": 3.5, "log10_of_the_rate_per_second": {"HSE06": 0.6, "DD-PBE0": 0.4, "HISS": 0.0, "HSE06, relaxed": 0.5}, "range_in_decades": 0.6, "H's_rate_over_D's": 1.7}, "400 °C": {"prefactor_THz": 3.0, "log10_of_the_rate_per_second": {"HSE06": 3.2, "DD-PBE0": 3.0, "HISS": 2.7, "HSE06, relaxed": 3.1}, "range_in_decades": 0.5, "H's_rate_over_D's": 1.5}}, "notes": ["At the saddle, in r²SCAN, the highest filled level lies over the conduction edge or within 0.3 eV of it, so in a larger cell the band may take its electrons."]}, {"hop": "from two H on metals to one H on metal and a hydroxyl", "saddles_on_the_way": 2, "H_moves_Å": [0.38, 2.81], "film's_change": {"furthest_move": "O by 0.52 Å", "move_over_0.5_Å": "1 O", "bonds_broken": "1 In–O and 1 Ga–O"}, "saddle": {"its_unstable_mode_moves_most": "H", "hydrogen": [{"nearest_O_Å": 2.333, "its_metals": "In at 1.80 Å (4 O), In at 1.84 Å (4 O)", "other_H_Å": 3.066, "Bader_charge_e": -0.44}, {"nearest_O_Å": 1.407, "next_O_Å": 2.46, "between_those_O_Å": 2.87, "nearest_O's_metals": "Ga at 1.88 Å (4 O), Ga at 2.17 Å (5 O), In at 2.18 Å (6 O)", "its_metals": "Ga at 1.80 Å (3 O), In at 1.99 Å (4 O)", "other_H_Å": 3.066, "Bader_charge_e": -0.07}], "atoms_within_3.5_Å_of_the_moving_H_xyz": "H 0.00 0.00 0.00; O -0.69 0.19 -1.21; Ga 1.20 -1.19 0.62; In 0.29 1.49 1.29; Ga -1.32 -1.57 -1.02; O 0.26 -2.41 -0.43; O -1.60 1.87 0.52; O 2.54 -0.29 -0.27; O 0.90 2.75 -0.38; Ga -1.71 2.11 -1.35; H -0.24 0.87 2.93; In -0.23 0.37 -3.33; O -2.63 -2.20 0.02; O 2.31 1.69 1.93", "imaginary_wavenumber_cm⁻¹": 1194}, "end": {"hydrogen_is": "one H on metal and a hydroxyl", "hydrogen": [{"nearest_O_Å": 2.402, "its_metals": "In at 1.90 Å (4 O), In at 1.93 Å (4 O), In at 2.44 Å (6 O)", "other_H_Å": 4.2, "Bader_charge_e": -0.47}, {"nearest_O_Å": 0.986, "next_O_Å": 1.69, "between_those_O_Å": 2.65, "nearest_O's_metals": "Ga at 1.94 Å (4 O), In at 2.18 Å (6 O), In at 2.51 Å (4 O)", "other_H_Å": 4.2, "Bader_charge_e": 0.6}], "trapped_electrons": {"of_the_highest_filled_level": "Ga with 3 O has 26% (and gains 0.82 e), In with 4 O has 11% (and gains 0.42 e)", "closest_of_those_metals": "Ga–In at 2.63 Å, against 2.87 in the perfect film"}}, "end_over_the_start_eV": {"r²SCAN": 0.48, "HSE06": 0.36, "DD-PBE0": 0.37, "HISS": 0.5, "HSE06, relaxed": 0.31}, "barrier_eV": {"r²SCAN": 1.75, "HSE06": 1.65, "DD-PBE0": 1.67, "HISS": 1.72, "HSE06, relaxed": 1.66}, "barrier's_range_across_methods": {"eV": 0.1, "percent_of_their_mean": 6}, "zero-point_change_eV": -0.02, "rates": {"100 °C": {"prefactor_THz": 34.0, "log10_of_the_rate_per_second": {"r²SCAN": -10.2, "HSE06": -8.8, "DD-PBE0": -9.0, "HISS": -9.7, "HSE06, relaxed": -8.8}, "range_in_decades": 1.4, "H's_rate_over_D's": 2.9}, "250 °C": {"prefactor_THz": 17.0, "log10_of_the_rate_per_second": {"r²SCAN": -3.7, "HSE06": -2.7, "DD-PBE0": -2.8, "HISS": -3.3, "HSE06, relaxed": -2.7}, "range_in_decades": 1.0, "H's_rate_over_D's": 1.9}, "400 °C": {"prefactor_THz": 13.0, "log10_of_the_rate_per_second": {"r²SCAN": 0.0, "HSE06": 0.8, "DD-PBE0": 0.7, "HISS": 0.3, "HSE06, relaxed": 0.7}, "range_in_decades": 0.8, "H's_rate_over_D's": 1.7}}}]}], "note_on_the_runs": "A run of rough relaxations has up to four, with the time of all and the steps of the longest.", "run_times": ["rough r²SCAN relaxations of a search, in our DFT code, 8 runs (175 atoms): 336 to 1,650 s each on 4 vCPUs (AMD EPYC, Intel Xeon).", "rough r²SCAN bands, with their saddles and descents, in our DFT code, 15 runs (175 atoms): 450 to 4,675 s each on 8 vCPUs (AMD EPYC, Intel Xeon).", "rough r²SCAN bands, with their saddles and descents, in our DFT code, 3 runs (175 atoms): 164 to 1,407 s each on 4 vCPUs (AMD EPYC).", "r²SCAN saddle search and single point, in our DFT code, 4 runs (175 atoms): 208 to 869 s each on 8 vCPUs (AMD EPYC, Intel Xeon).", "single points in HSE06, DD-PBE0, HISS, with the search for lower states, in our DFT code, 6 runs (175 atoms): 833 to 6,150 s each on 16 vCPUs (AMD EPYC, Intel Xeon).", "HSE06 saddle search and single point, in our DFT code, 3 runs (175 atoms): 782 to 1,778 s each on 16 vCPUs (AMD EPYC, Intel Xeon).", "r²SCAN relaxation and single point, in our DFT code, 3 runs (175 atoms): 187 to 279 s each on 8 vCPUs (AMD EPYC, Intel Xeon).", "HSE06 relaxation and single point, in our DFT code, 3 runs (175 atoms): 597 to 1,290 s each on 16 vCPUs (AMD EPYC, Intel Xeon).", "the whole cell's rough r²SCAN force constants, by finite differences, in our DFT code, 4 runs (175 atoms): 12,794 to 15,830 s each on 4 vCPUs (AMD EPYC)."]}